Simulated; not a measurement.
{"formula": "FePTe", "space_group": "P2_1/c", "property": "orbital make-up of the electronic states", "method": {"name": "r²SCAN, with Löwdin's projections of the states", "program": "our DFT code", "known_error": "In our tests on 61 crystals, our DFT code and VASP agreed within 0.05 eV on a centre and 1 point on a share nine times in ten, but another choice of orbitals often changes a share by 10 to 60% of itself, and typically moves a centre by 0.1 eV, or by 0.3 for an early metal's d and 0.7 for a metal's p."}, "notes": ["Our DFT code projects the states on free atoms' orbitals, made orthogonal by Löwdin's method, and our own script averages over energy, so counts and shares are approximate.", "A shell's centre is the mean energy of the middle 80% of its filled states, over all its element's atoms, and its marks are the means around their 10% and 90% points. Its count includes its share of the bonds, so a formally empty shell has one too.", "Energies are from the valence-band top, and states are counted down to −12 eV, or −17 for P 3p, Te 5s and Te 5p. A shell may have gaps between its marks, so its centre is a mean and needn't be a level. Weight in a distant band can pull a mark far out, and the centre too.", "The shares of the highest filled and the lowest empty state are means over any states that are degenerate with them. Those within 0.3 eV can differ, since a flatter band nearby can outweigh that state.", "The rest of the states lies in shells that aren't named, such as most elements' outer s, or in no orbital, as between the atoms. Most metals' empty p shells aren't projected on, so their neighbours' counts and shares take in part of that weight.", "These states are calculated without spin–orbit coupling, which would split Te 5p."], "caution": "The crystal's structure or ground state is in some doubt; see the notes after the results.", "values": {"filled_shells": {"Fe 3d": {"electrons_per_atom": 7.1, "centre_eV": -1.44, "lower_mark_eV": -3.8, "upper_mark_eV": -0.3}, "P 3p": {"electrons_per_atom": 3.5, "centre_eV": -3.57, "lower_mark_eV": -7.1, "upper_mark_eV": -1.3}, "Te 5s": {"electrons_per_atom": 1.8, "centre_eV": -11.63, "lower_mark_eV": -13.7, "upper_mark_eV": -6.8}, "Te 5p": {"electrons_per_atom": 4.0, "centre_eV": -3.64, "lower_mark_eV": -7.6, "upper_mark_eV": -0.9}}, "shares_within_0.3_eV_of_the_valence_band_top_percent": {"Fe 3d": 80, "Te 5p": 11, "P 3p": 5, "the rest": 4}, "shares_within_0.3_eV_of_the_conduction_band_bottom_percent": {"Fe 3d": 68, "P 3p": 12, "Te 5p": 10, "Te 5s": 4, "the rest": 6}, "shares_of_the_highest_filled_state_percent": {"Fe 3d": 64, "Te 5p": 25, "P 3p": 7, "the rest": 4}, "shares_of_the_lowest_empty_state_percent": {"Fe 3d": 74, "Te 5p": 6, "Te 5s": 5, "P 3p": 3, "the rest": 12}}, "structure": {"cell": {"a": 6.048, "b": 5.938, "c": 6.032, "beta": 113.32}, "sites": [["Fe", "4e", 0.2956, 0.0172, 0.2959], ["P", "4e", 0.361, 0.1459, 0.6624], ["Te", "4e", 0.1563, 0.6246, 0.3602]], "relaxed_in": "r²SCAN", "starting_structure": "a guess, made by putting other elements into a known structure and scaling its cell"}, "ground_state": {"method": "r²SCAN", "program": "our DFT code", "energy_above_hull_meV_per_atom": 74, "magnetic_order": "none"}, "notes_on_the_results": {"notes": ["The remaining notes are on the crystal's structure and ground state.", "The crystal's relaxation moved far from the starting structure.", "Without spin–orbit coupling, a narrow gap in r²SCAN of a compound of Sb, Te, Hg or Tl can be too wide as well as too narrow."]}, "run_times": {"this_property": ["Our DFT code, r²SCAN single point with density of states (12 atoms, 5×5×5 k-mesh, 10×10×10 k-mesh for the density of states): 35 s on 16 vCPUs (AMD EPYC)."]}}